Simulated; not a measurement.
{"property": "local vibrational modes of a defect", "host": "zinc-blende ZnSe", "formula": "ZnSe", "defect": "Al on a site of Zn paired with an interstitial H", "symbol": "Al_Zn–H_i", "charge": "0", "space_group_of_the_host": "F-43m", "series": ["Local modes of an interstitial H paired with another defect, in zinc-blende ZnSe", "Local modes of Al_Zn–H_i in zinc-blende ZnSe, by charge", "Local modes of Al_Zn–H_i(0) across hosts"], "method": "Every value is calculated by DFT, and not measured, in the plane-wave PAW program VASP 6.6.1, and is in the meta-GGA r²SCAN unless it's under another method's name. The cell has 64 sites, on the lattice of r²SCAN in our DFT code, with a shifted 2×2×2 k-mesh, a cutoff of 500 eV and the PAW files Al, H_GW, Se_GW and Zn_GW. Each run began with a rough one in PBEsol. The form and spin that it starts from were the lowest at this charge in HSE06, in a search of many sites, shapes and spins in our DFT code, on an earlier build, in which this charge is stable for some Fermi levels. That leaves out states whose carrier spreads into the host's bands. Such a search misses a lower form in about 4% of cases. r²SCAN relaxed that start, and moved each light atom (H#2 and Al#1) by ±0.02 Å along three axes. The other force constants began as the perfect supercell's in r²SCAN, with guessed springs for new bonds. Those that a local mode needs were then calculated, by further moves along it, until at least 95% of it lay along calculated moves. That analysis is by our own code. To compare methods, r²SCAN, the screened hybrid HSE06 and the GGAs PBEsol and RPBE were each set to relax the defect in a cell of 64 sites with one k-point, and to move it there along the highest of those modes, up to three (only the highest of a degenerate set), allowing for a small change in their shape. All keep that one lattice. Each method's own would change its values. A stretch's anharmonic levels solve Schrödinger's equation on r²SCAN's curve along that mode alone. That leaves out its coupling to bends, rotation and the neighbours' own motion, which matters most for H between two atoms or in a strong hydrogen bond. There is no dispersion term, spin–orbit coupling, temperature or zero-point expansion of the lattice.", "lab_check": "For modes of H, r²SCAN passed a check against 43 measured lines, mostly stretches, in Si, Ge, III–V and II–VI compounds and oxides. Taking the anharmonic fundamental where one is given, it was 3.3% off on average and 12% at worst, and its changes between defects in one host were 15% off, with the right sign in all 61 that were over 3%. Ten of those stretches have only a harmonic value, which was 5% too high on average. With the same anharmonic shifts, HSE06 was about 4% off (mostly too high), PBEsol 6% (mostly too low) and RPBE 3%. For modes of heavier atoms, r²SCAN passed a check against 45 measured lines in semiconductors, with none in an oxide. It found no mode for one. Its harmonic values of the rest were 2.0% off on average and 9% at worst, and its changes between defects in one host were 8% off, with the right sign in 269 of the 270 that were over 3%. HSE06 was about 2% off, and PBEsol and RPBE 3 to 4% too low. Over both H and heavier atoms, 45 isotope shifts were 4.6% off. Most of the measured lines were read in abstracts, reviews and tables, and no mode in a gap of the host's bands was among them.", "known_error": "No larger cell was tried in this host. In silicon, a cell of this size with this k-mesh mostly gave wavenumbers up to 3% lower than one of 216 sites, and another structure for H beside Pt or Ag. Harder PAW files at 950 eV changed 115 defects' modes by 0.5% on average and 7% at most. Moving every atom changed three defects' by at most 0.2%. A mode near a band's edge can count as local in one cell and not in another, and one can be missed if it's weakly localised, above all in a gap, or if it lies mostly on a displaced neighbour. Under 1,000 cm⁻¹ HSE06's values, which come from its forces, are now and then rough. ", "definitions": "A local mode here lies outside the perfect crystal's phonon bands (over 1% above their top, or in a gap and 2.5% clear of them), and has at least 30% of its kinetic energy on the light atoms and their neighbours. The defect's other atoms may have modes of their own, which are given apart, and only where they were calculated and lie over 2% above the bands. The point group is that of the atoms within about 3 Å of the defect, to 0.05 Å. Modes that it makes degenerate are given as one, at their mean, since the cell's shape and its k-points can split them, and can lower the point group too. Wavenumbers are harmonic unless they're called anharmonic, and are for each element's commonest isotope. Whether a mode shows in infrared absorption or Raman scattering isn't calculated. A light atom's force constants and own wavenumbers are with every other atom held, along its three principal axes, and aren't lines of a spectrum. Its quartiles are those of the wavenumbers among which its kinetic energy along that axis is shared once all atoms move. Inside the host's bands these are rough, since they rest mostly on the perfect crystal's force constants, and are no sharp lines. A small v is a vacancy.", "structure_in_r²SCAN": {"shape": "One Al lies 0.63 Å from a 4-fold site of Zn, with 1 H at 1.62 Å and 4 Se at 2.44 to 2.80 Å. One H lies between the sites, with 1 Al at 1.62 Å, 3 Zn at 2.47 Å and 3 Se at 2.86 Å. Those two atoms are 1.62 Å apart.", "point_group": "C3v", "atoms_Å": {"Al#1": "0.000 0.000 0.000", "H#2": "0.937 0.936 -0.938", "Se#3": "1.070 -1.916 -1.070", "Se#4": "1.070 1.070 1.916", "Se#5": "-1.916 1.070 -1.070", "Se#6": "-1.620 -1.619 1.619"}, "largest_force_left_eV/Å": 0.008}, "electrons_in_r²SCAN": {"net_spin_μB": 0, "least_gap_within_one_spin_at_the_k_point_eV": 2.93, "energies_of_other_net_spins_above_it_unrelaxed_with_64_sites_and_one_k_point_eV": {"2 μB": 2.87}}, "top_of_the_host's_phonon_bands_in_r²SCAN": "248 cm⁻¹, from the force constants of a perfect cell of 216 sites. Those lack the long-range field of the longest longitudinal optical waves, which may lie higher, or in a gap. Without that field a gap among the optical bands can also close, and a mode in it then isn't listed.", "local_modes": [{"r²SCAN_wavenumber_cm⁻¹": 1714, "degeneracy": 1, "lies": "590% above the host's phonon bands", "motion": "It mainly stretches Al#1–H#2.", "shares_of_its_kinetic_energy": {"H#2": 0.97, "Al#1": 0.03}, "moves_for_a_longest_of_1": {"H#2": "0.58 0.58 -0.58"}, "changes_of_bonds_with_those_moves": {"Al#1–H#2": 1.03}, "direction_of_H#2's_move": "0° from a ⟨111⟩ direction", "isotopes_in_r²SCAN": [{"change": "D in place of H at H#2", "wavenumber_cm⁻¹": 1229, "shift_cm⁻¹": -485.1, "ratio_of_H's_to_D's": 1.395}], "anharmonic_in_r²SCAN": {"fundamental_cm⁻¹": 1660, "change_from_the_harmonic_%": -3.1, "first_overtone_cm⁻¹": 3269, "fundamental_with_D_cm⁻¹": 1201, "ratio_of_H's_to_D's": 1.382, "change_in_Al#1–H#2_in_Å_and_energy_in_eV": ["-0.362 1.209", "-0.181 0.225", "0.000 0.000", "0.181 0.135", "0.362 0.436", "0.543 0.809"], "notes": ["Of the terms that are left out, the neighbours' giving way to its mean pull would by itself lower it by roughly 2%."]}, "by_method_with_64_sites_and_one_k_point_cm⁻¹": {"r²SCAN": 1716, "HSE06": 1704, "PBEsol": 1611, "RPBE": 1674}, "methods'_range_as_%_of_their_mean": 6.3}, {"r²SCAN_wavenumber_cm⁻¹": 818, "degeneracy": 2, "split_in_this_cell_into_cm⁻¹": [818, 817], "lies": "229% above the host's phonon bands", "motion": "H#2 moves across its bond to Al#1: a bend, or wag.", "shares_of_its_kinetic_energy": {"H#2": 0.99}, "isotopes_in_r²SCAN": [{"change": "D in place of H at H#2", "wavenumber_cm⁻¹": 583, "shift_cm⁻¹": -235.2, "ratio_of_H's_to_D's": 1.404}], "by_method_with_64_sites_and_one_k_point_cm⁻¹": {"r²SCAN": 820, "HSE06": 828, "PBEsol": 766, "RPBE": 786}, "methods'_range_as_%_of_their_mean": 7.7}, {"r²SCAN_wavenumber_cm⁻¹": 351, "degeneracy": 2, "split_in_this_cell_into_cm⁻¹": [351, 351], "lies": "41% above the host's phonon bands", "shares_of_its_kinetic_energy": {"Al#1": 0.81, "Se#3": 0.05, "Se#4": 0.05, "Se#5": 0.05}, "by_method_with_64_sites_and_one_k_point_cm⁻¹": {"r²SCAN": 353, "HSE06": 351, "PBEsol": 340, "RPBE": 346}, "methods'_range_as_%_of_their_mean": 3.6}], "light_atoms_in_r²SCAN": [{"atom": "H#2", "neighbours_Å": {"Al#1": 1.623}, "principal_axes": [{"axis": "-0.58 -0.58 0.58", "force_constant_eV/Å²": 10.6, "own_wavenumber_cm⁻¹": 1691, "quartiles_cm⁻¹": [1710, 1710, 1710]}, {"axis": "-0.72 0.70 -0.02", "force_constant_eV/Å²": 2.45, "own_wavenumber_cm⁻¹": 813, "quartiles_cm⁻¹": [820, 820, 820]}, {"axis": "0.39 0.43 0.82", "force_constant_eV/Å²": 2.44, "own_wavenumber_cm⁻¹": 812, "quartiles_cm⁻¹": [820, 820, 820]}], "harmonic_zero_point_energy_saved_by_D_meV": 60}, {"atom": "Al#1", "neighbours_Å": {"H#2": 1.623, "Se#3": 2.441, "Se#4": 2.442, "Se#5": 2.442, "Se#6": 2.805}, "principal_axes": [{"axis": "-0.58 -0.57 0.58", "force_constant_eV/Å²": 11.1, "own_wavenumber_cm⁻¹": 334, "quartiles_cm⁻¹": [160, 160, 230]}, {"axis": "-0.23 0.80 0.56", "force_constant_eV/Å²": 10.5, "own_wavenumber_cm⁻¹": 325, "quartiles_cm⁻¹": [350, 350, 350]}, {"axis": "-0.78 0.19 -0.60", "force_constant_eV/Å²": 10.4, "own_wavenumber_cm⁻¹": 325, "quartiles_cm⁻¹": [350, 350, 350]}]}], "bonds_by_method_with_64_sites_and_one_k_point_Å": {"Al#1–H#2": {"r²SCAN": 1.62, "HSE06": 1.624, "PBEsol": 1.649, "RPBE": 1.63}}, "host_crystal": {"primitive_cell_Å": ["2.8333 -2.8333 0.0000", "-2.8333 0.0000 -2.8333", "2.8333 2.8333 0.0000"], "supercell_matrices": {"64 sites": [[-2, 0, 2], [-2, 0, -2], [-2, -4, -2]]}}, "run_times": ["r²SCAN relaxation, force constants and local modes, in VASP, in the small cell, on a 2×2×2 k-mesh (65 atoms): 5,388 s on 32 vCPUs (AMD EPYC).", "r²SCAN relaxation and displacements, in VASP, in the small cell (65 atoms): 935 s on 16 vCPUs (AMD EPYC).", "HSE06 relaxation and displacements, in VASP, in the small cell (65 atoms): 1,536 s on 32 vCPUs (AMD EPYC).", "PBEsol relaxation and displacements, in VASP, in the small cell (65 atoms): 593 s on 16 vCPUs (AMD EPYC).", "RPBE relaxation and displacements, in VASP, in the small cell (65 atoms): 735 s on 16 vCPUs (AMD EPYC).", "r²SCAN single point at another spin, in VASP, in the small cell (65 atoms): 181 s on 32 vCPUs (AMD EPYC)."]}